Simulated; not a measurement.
{"material": "P6₃/mmc Lu(10-10) on Pnma MoO₃(100)", "family": "metals on semiconductors and insulators", "design": {"substrate": "MoO3", "film": "Lu", "fit": 1}, "method": "One abrupt interface between two stoichiometric slabs in vacuum, at 0 K, with the film strained to the substrate. The bulk runs that line the slabs up are on that build too, but HSE06's edges are from an earlier one, and keep the places that they have there against the middle of r²SCAN+rVV10's gap. Indices are on the axes of each space group's standard setting. Each crystal was relaxed beforehand in r²SCAN+rVV10 in VASP. The learned potential PET-MAD ranked its faces and endings, and with D3 chose the arrangement, and but for magnetic metals and some other magnets set the film's thinning and inner displacements and each slab's far face, which DFT holds as they are. On earlier builds of our DFT code (PAW, 480 eV, dipole correction), r²SCAN+rVV10 first relaxed up to 6 Å on each side of the interface, and the same atoms of each slab alone, for up to three pairs of endings. The values are those of the pair with the highest work of separation less the cost of its two cuts, which is the potential's less what the bare slabs gain in DFT. Band edges are those of the unstrained bulk crystals in HSE06, plus any spin–orbit shift, lined up by the atoms' potentials in each slab's middle, and followed to the interface along any field there. The spin–orbit shifts of MoO₃ are from r²SCAN in VASP.", "check_against_measurements": {"summary": "The barriers were compared with published measurements on 249 pairs, whatever face was measured and with a pair's two barriers related by its measured gap, and were 0.45 eV off for electrons and 0.53 for holes (root mean square), with the largest misses on wide gaps. Their differences between two substrates under one metal beat predicting none, though for electrons only narrowly without the gaps of over 5 eV, but those between two metals on one substrate didn't: they were 0.44 eV off against 0.38, though 70% of those measured at 0.2 eV or more had the right sign. The works were compared with those of 62 pairs, mostly from liquid drops on ceramics or glass and then raised by 28% (the median by which the solid metals' calculated surface energies exceed their liquids' measured surface tensions), and were 0.76 J/m² too high on average, most of all on nitrides, SiC and diamond, and their differences were worse than predicting none (1.04 against 0.54 J/m²). The dipole is unchecked. Where two metals' barriers were calculated to differ by 0.65 eV or more, the measured difference was typically a third of that, so a ranking of metals is the calculation's, and may not hold in real contacts. The 25 electron barriers that were calculated at 0.6 eV or less, with 1.5 eV or more for holes, were 0.5 eV too low on average. About a fifth of the library was added after this comparison: most of its magnets, ordered alloys and semimetals, every crystal of over 24 atoms, and those with Pr, Nd or a noble gas. Eleven electron barriers with those metals, seven of them Cr's, were then 0.77 eV off, or 0.43 without Cr on BN, which was 2.2 eV too low. Three more were stopped unfinished.", "properties": {"electron barrier": {"bar": "missed, with an error in a change of substrate of 0.63 eV, against a bar of 0.40 and 1.31 for predicting no change", "least_change_taken_as_resolved": "0.65 eV"}, "hole barrier": {"bar": "missed, with an error in a change of substrate of 0.80 eV, against a bar of 0.40 and 1.71 for predicting no change", "least_change_taken_as_resolved": "0.8 eV"}}, "failed": {"a barrier's change between two metals on one substrate": "an error of 0.44 eV, against a bar of 0.40 and 0.38 for predicting no change", "work of separation": "an error in a change of 1.04 J/m², against a bar of 0.45 and 0.54 for predicting no change"}}, "known_limit": "Against measurements of liquid metals on crystals with a gap, this method's works of separation did worse than predicting no change. They are those of ideal, clean faces, and can be many times the measured ones, above all on diamond, SiC and nitrides.", "warnings": ["Nothing tests how far the two crystals would react in time, or whether this interface could be grown. Other faces, endings or oxygen contents can give very different values."], "caution": "Some of these results are doubtful; see the notes after them.", "substrate": {"formula": "MoO3", "space_group": "Pnma", "lattice_lengths_A": [13.616, 3.687, 3.901], "face": "(100)", "cells_in_the_ending": 1, "outer_planes_before_relaxing": "O, MoO at 1.8 Å, O at 2.2 Å", "on_the_relaxed_bare_face": "each element's outermost atom lies at a depth of 0.0 Å for O and 1.7 Å for Mo", "hse06_gap_eV": 3.2, "r2scan_rvv10_gap_without_spin_orbit_coupling_eV": 2.24, "spin_orbit_coupling_included": true, "bare_ionisation_energy_eV": 9.5, "bare_electron_affinity_eV": 6.29}, "film": {"formula": "Lu", "space_group": "P6_3/mmc", "lattice_lengths_A": [3.5, 3.5, 5.46], "face": "(10-10)", "cells_in_the_ending": 1, "outer_planes_before_relaxing": "Lu, Lu at 1.0 Å", "note": "The lattice lengths are the unstrained crystal's, and the bare levels the strained film's.", "bare_work_function_eV": 3.65}, "fit": "3 cells of Lu(10-10) on 4 of MoO₃(100), with [0001] along [011], in 57.5 Å² and 120 atoms; the film is strained by +3.7% and −3.2% in the plane and −0.5% along its normal", "values": {"electron_barrier_eV": 0.24, "hole_barrier_eV": 2.96, "work_of_separation_J_per_m2": 5.67, "shortest_distance_across_A": 2.06, "interface_dipole_eV": -2.88}, "standard_errors": {"electron_barrier_eV": 0.2, "hole_barrier_eV": 0.2, "interface_dipole_eV": 0.2}, "definitions": {"electron_barrier_eV": "The substrate's conduction edge less the Fermi level.", "hole_barrier_eV": "The Fermi level less the substrate's valence edge.", "work_of_separation_J_per_m2": "The energy to part the interface into two relaxed slabs, with the film still strained.", "shortest_distance_across_A": "The shortest distance between an atom of the substrate and one of the film.", "interface_dipole_eV": "How far joining raises the film's levels against the substrate's, from where a common vacuum level puts them.", "standard_errors": "Rough allowances for tied endings, a field in a slab, charge in r²SCAN's bands or a semimetal's gap on the k-mesh. They aren't statistical, and leave out the method's own error."}, "search": ["the learned potential PET-MAD, with D3's dispersion, relaxed 32 placings, and has a work of separation of 5.54 J/m² for this one", "MoO₃ ends, before relaxing and in one cell of its face, in O, MoO at 1.8 Å, O at 2.2 Å", "Lu ends, before relaxing and in one cell of its face, in Lu, Lu at 1.0 Å"], "other_endings": [], "bonding": "shortest distance across 2.06 Å (Lu–O, the film's atom first); contacts within 1.17 times their covalent radii and 0.7 Å of both atoms' shortest: Lu–O 40.0 per nm² at 2.06–2.78 Å", "structure": {"cell_A": [[3.687, 3.901, 0.0], [-7.374, 7.803, 0.0], [0.0, 0.0, 44.8]], "symbols": "O Mo O O O O Mo O O Mo O O O O Mo O O Mo O O O O Mo O O Mo O O O O Mo O O Mo O O O O Mo O O Mo O O O O Mo O O Mo O O O O Mo O O Mo O O O O Mo O O Mo O O O O Mo O O Mo O O O O Mo O O Mo O O O O Mo O O Mo O O O O Mo O Lu Lu Lu Lu Lu Lu Lu Lu Lu Lu Lu Lu Lu Lu Lu Lu Lu Lu Lu Lu Lu Lu Lu Lu", "substrate_atoms": 96, "positions_from_the_learned_potential_A": [[-2.77, 4.01, 7.26], [-2.77, 4.18, 8.92], [-2.77, 5.92, 9.14], [-0.93, 3.89, 9.46], [-2.77, 7.8, 11.3], [-0.93, 5.78, 11.6], [-0.92, 7.51, 11.83], [-0.92, 7.67, 13.49], [-2.77, 5.72, 14.09], [-2.77, 5.55, 15.75], [-2.77, 7.72, 15.97], [-0.92, 5.85, 16.28], [-2.77, 5.85, 18.1], [-0.92, 3.98, 18.41], [-0.92, 6.15, 18.63], [-0.92, 5.99, 20.3], [-2.77, 4.04, 20.89], [-2.78, 4.12, 22.54], [-2.92, 5.92, 22.85], [-0.88, 4.17, 23.2], [-3.03, 7.66, 25.29], [-0.84, 5.88, 25.66], [-0.98, 7.77, 25.28], [-1.1, 7.92, 27.38], [-2.77, 7.92, 7.26], [-2.77, 8.09, 8.92], [-2.77, 9.82, 9.14], [-0.93, 7.79, 9.46], [-6.46, 7.8, 11.3], [-4.61, 5.78, 11.6], [-4.61, 7.51, 11.83], [-4.61, 7.67, 13.49], [-2.77, 9.62, 14.09], [-2.77, 9.45, 15.75], [-6.45, 7.72, 15.97], [-4.61, 5.85, 16.28], [-2.77, 9.75, 18.1], [-0.92, 7.89, 18.41], [-4.61, 6.15, 18.63], [-4.61, 5.99, 20.3], [-2.77, 7.94, 20.89], [-2.8, 7.97, 22.55], [-2.81, 9.71, 22.84], [-0.97, 7.7, 23.21], [-6.14, 8.76, 26.34], [-5.0, 5.73, 25.18], [-4.99, 7.51, 25.34], [-4.74, 6.95, 27.56], [-6.45, 7.92, 7.26], [-6.45, 8.09, 8.92], [0.92, 2.02, 9.14], [-4.61, 7.79, 9.46], [0.92, 3.9, 11.3], [-4.61, 9.68, 11.6], [2.76, 3.61, 11.83], [2.77, 3.77, 13.49], [0.92, 1.82, 14.09], [0.92, 1.65, 15.75], [0.92, 3.82, 15.97], [-4.61, 9.75, 16.28], [0.92, 1.95, 18.1], [-4.61, 7.89, 18.41], [-4.61, 10.05, 18.63], [-4.61, 9.89, 20.3], [-6.45, 7.94, 20.89], [-6.47, 8.16, 22.55], [0.92, 2.13, 22.77], [-4.73, 7.87, 23.33], [1.12, 3.87, 25.28], [-3.88, 10.35, 26.72], [3.09, 4.27, 25.47], [2.59, 4.77, 27.53], [0.92, 4.01, 7.26], [0.92, 4.18, 8.92], [0.92, 5.92, 9.14], [2.76, 3.89, 9.46], [-2.77, 3.9, 11.3], [-0.93, 1.88, 11.6], [-0.92, 3.61, 11.83], [-0.92, 3.77, 13.49], [0.92, 5.72, 14.09], [0.92, 5.55, 15.75], [-2.77, 3.82, 15.97], [-0.92, 1.95, 16.28], [0.92, 5.85, 18.1], [2.77, 3.98, 18.41], [-0.92, 2.25, 18.63], [-0.92, 2.08, 20.3], [0.92, 4.04, 20.89], [0.97, 4.2, 22.54], [1.06, 6.02, 22.8], [2.86, 3.95, 23.33], [-2.8, 4.03, 25.24], [-0.87, 2.12, 25.06], [-0.91, 3.95, 25.26], [-0.73, 3.75, 27.36], [-0.24, 1.12, 37.54], [-4.54, 9.57, 36.56], [-1.47, 2.42, 34.69], [1.6, 3.06, 33.72], [-0.23, 1.11, 31.73], [-4.55, 9.52, 30.74], [-1.55, 2.45, 28.83], [1.36, 2.98, 27.24], [-2.69, 3.72, 37.54], [0.38, 4.37, 36.56], [-3.93, 5.02, 34.69], [-0.86, 5.66, 33.72], [-2.72, 3.76, 31.68], [0.4, 4.33, 30.93], [-4.08, 5.38, 28.84], [-0.91, 5.83, 27.87], [-5.15, 6.32, 37.54], [-2.08, 6.97, 36.56], [-6.38, 7.62, 34.69], [-3.31, 8.27, 33.72], [-5.22, 6.35, 31.77], [-2.07, 7.01, 30.92], [-6.63, 7.7, 28.36], [-3.22, 8.44, 27.33]], "relaxed_positions_A": [[-2.77, 4.01, 7.26], [-2.77, 4.18, 8.92], [-2.77, 5.92, 9.14], [-0.93, 3.89, 9.46], [-2.77, 7.8, 11.3], [-0.93, 5.78, 11.6], [-0.92, 7.51, 11.83], [-0.92, 7.67, 13.49], [-2.77, 5.72, 14.09], [-2.77, 5.55, 15.75], [-2.77, 7.72, 15.97], [-0.92, 5.85, 16.28], [-2.77, 5.85, 18.1], [-0.92, 3.98, 18.41], [-0.92, 6.15, 18.63], [-0.92, 5.99, 20.3], [-2.77, 4.04, 20.89], [-2.83, 4.02, 22.55], [-2.85, 5.95, 22.82], [-0.95, 4.2, 23.19], [-3.14, 8.03, 25.12], [-1.0, 6.19, 25.49], [-1.1, 8.15, 25.36], [-1.62, 8.27, 27.43], [-2.77, 7.92, 7.26], [-2.77, 8.09, 8.92], [-2.77, 9.82, 9.14], [-0.93, 7.79, 9.46], [-6.46, 7.8, 11.3], [-4.61, 5.78, 11.6], [-4.61, 7.51, 11.83], [-4.61, 7.67, 13.49], [-2.77, 9.62, 14.09], [-2.77, 9.45, 15.75], [-6.45, 7.72, 15.97], [-4.61, 5.85, 16.28], [-2.77, 9.75, 18.1], [-0.92, 7.89, 18.41], [-4.61, 6.15, 18.63], [-4.61, 5.99, 20.3], [-2.77, 7.94, 20.89], [-2.83, 7.8, 22.54], [-3.01, 9.79, 22.79], [-1.01, 7.95, 23.27], [-6.14, 8.88, 26.53], [-5.16, 6.17, 25.35], [-5.32, 7.88, 24.91], [-4.82, 7.66, 28.7], [-6.45, 7.92, 7.26], [-6.45, 8.09, 8.92], [0.92, 2.02, 9.14], [-4.61, 7.79, 9.46], [0.92, 3.9, 11.3], [-4.61, 9.68, 11.6], [2.76, 3.61, 11.83], [2.77, 3.77, 13.49], [0.92, 1.82, 14.09], [0.92, 1.65, 15.75], [0.92, 3.82, 15.97], [-4.61, 9.75, 16.28], [0.92, 1.95, 18.1], [-4.61, 7.89, 18.41], [-4.61, 10.05, 18.63], [-4.61, 9.89, 20.3], [-6.45, 7.94, 20.89], [-6.62, 7.66, 22.54], [1.0, 2.29, 22.91], [-4.74, 7.8, 23.02], [1.13, 4.15, 25.2], [-4.09, 10.66, 26.8], [3.08, 4.53, 25.42], [2.31, 5.0, 27.56], [0.92, 4.01, 7.26], [0.92, 4.18, 8.92], [0.92, 5.92, 9.14], [2.76, 3.89, 9.46], [-2.77, 3.9, 11.3], [-0.93, 1.88, 11.6], [-0.92, 3.61, 11.83], [-0.92, 3.77, 13.49], [0.92, 5.72, 14.09], [0.92, 5.55, 15.75], [-2.77, 3.82, 15.97], [-0.92, 1.95, 16.28], [0.92, 5.85, 18.1], [2.77, 3.98, 18.41], [-0.92, 2.25, 18.63], [-0.92, 2.08, 20.3], [0.92, 4.04, 20.89], [0.91, 4.04, 22.57], [0.92, 6.07, 22.87], [2.78, 4.23, 23.35], [-2.93, 4.32, 25.33], [-0.81, 2.42, 25.2], [-1.01, 4.28, 25.24], [-0.92, 4.06, 27.39], [-0.05, 0.32, 37.77], [-4.35, 8.77, 36.79], [-1.29, 1.62, 34.92], [1.78, 2.26, 33.95], [-0.09, 0.39, 31.89], [-4.35, 8.72, 30.57], [-1.83, 2.73, 28.74], [1.09, 3.21, 27.06], [-2.51, 2.92, 37.77], [0.56, 3.57, 36.79], [-3.74, 4.22, 34.92], [-0.67, 4.87, 33.95], [-2.52, 2.99, 31.96], [0.61, 3.6, 30.93], [-4.54, 5.56, 28.96], [-1.29, 6.13, 27.66], [-4.97, 5.52, 37.77], [-1.9, 6.17, 36.79], [-6.2, 6.82, 34.92], [-3.13, 7.47, 33.95], [-5.06, 5.56, 32.11], [-1.85, 6.17, 31.04], [-6.99, 7.93, 28.42], [-3.75, 8.64, 27.06]], "largest_force_eV_per_A": 0.206}, "notes_on_the_results": {"warnings": ["The Fermi level has reached r²SCAN's own conduction band, whose carriers hold it back, so the barriers are less sure. The edges are read just behind the relaxed atoms.", "The joined cell has rearranged, moving an atom of O in MoO₃ by 2.0 Å and an atom of Lu in Lu by 1.6 Å, and another search could end elsewhere.", "The crystals have begun to react or mix, and the values include that. These atoms have lost at least half of their shortest bonds to their own crystal, and are bonded to the other: 2 O of MoO₃ (from Mo to Lu).", "Relaxation hadn't settled in the joined cell (0.21 eV/Å).", "The 4f electrons of Lu are held in the core, as for a trivalent atom. The earlier builds, which ran the first relaxations and any first HSE06 run, had pslibrary's PAW files with an added f projector that was set by agreement with VASP."]}, "run_times": ["structure search with the learned potential PET-MAD and D3 (120 atoms): 412 s on 16 vCPUs (AMD EPYC).", "r²SCAN+rVV10 potentials and edges of a bulk crystal in our DFT code (16 atoms): 6 s on 16 vCPUs (AMD EPYC).", "HSE06 band edges of a bulk crystal in our DFT code (16 atoms): 13 s on 16 vCPUs (Intel Xeon).", "r²SCAN+rVV10 relaxation of a slab in our DFT code, 4 runs (24 to 120 atoms): 102 to 4,502 s each on 16 vCPUs (AMD EPYC).", "r²SCAN+rVV10 single point of a slab in our DFT code, 2 runs (24 to 120 atoms): 63 to 2,092 s each on 16 vCPUs (AMD EPYC).", "r²SCAN+rVV10 relaxation of a slab in our DFT code (96 atoms): 205 s on 16 vCPUs (AMD EPYC).", "r²SCAN+rVV10 single point of a slab in our DFT code (96 atoms): 87 s on 16 vCPUs (AMD EPYC).", "r²SCAN+rVV10 single point of a slab in our DFT code, 2 runs (96 to 120 atoms): 75 to 651 s each on 16 vCPUs (AMD EPYC, Intel Xeon).", "r²SCAN+rVV10 single point of a slab in our DFT code (24 atoms): 27 s on 8 vCPUs (AMD EPYC).", "potentials and band edges of a bulk crystal in our DFT code, in r²SCAN+rVV10 (16 atoms): 8 s on 16 vCPUs (AMD EPYC).", "HSE06 band edges of MoO₃, at listed points and over the zone, in our DFT code (16 atoms): 18 s on 16 vCPUs (Intel Xeon)."]}